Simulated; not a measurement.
{"series": "Adsorption of the compounds MF6 on β-Si₃N₄(0001) with 6.0 F and 6.0 NH per nm²", "what_changes": "the central atom M", "about": "These values are gathered from the members' own records, and the series may have further members that aren't given here. A pair of members is compared in the methods that have both. The methods disagree on it if two put it in opposite orders, each by more than any stated margin, and it's otherwise too close to tell if one is within that margin. Signs are counted likewise. A percentage is null where the mean size is within the margin. Agreement between methods doesn't show that they're right.", "quantities": [{"quantity": "adsorption energy, in eV", "methods_and_checks": ["Plane-wave PAW DFT, with one adsorbate in a periodic slab's cell. A learned potential proposed the poses, r²SCAN+rVV10 relaxed the best, and the other functionals took its lowest structure, which they relaxed again on metals and left as it was elsewhere, so another form may be lower in them. Each value is for the lowest structure found in which the adsorbate stays whole, counted from the clean slab and the free adsorbate, and is negative for binding. A member that reacted in every start, or in effect in its lowest structure, is missing. Reactions weren't searched for and no barrier was calculated, so a member with no remark on a lower product may be only metastable too. Members can also differ in their cell, as each one's coverage shows, and unlike surfaces in their slab's thickness and in how fully they're ended."], "members": [{"member": "SF6", "note": "0.7 per nm²; no bond to the surface; its class is unchecked against measurements", "r²SCAN+rVV10": -0.31, "rev-vdW-DF2": -0.21, "RPBE-D3": -0.21, "HSE06-D3": -0.26, "ωB97M-V": -0.3}, {"member": "MoF6", "note": "0.7 per nm²; no bond to the surface; its class is unchecked against measurements; its own record has a doubt", "r²SCAN+rVV10": -0.4, "rev-vdW-DF2": -0.29, "RPBE-D3": -0.35, "HSE06-D3": -0.38}, {"member": "WF6", "note": "0.7 per nm²; no bond to the surface; its class is unchecked against measurements", "r²SCAN+rVV10": -0.38, "rev-vdW-DF2": -0.26, "RPBE-D3": -0.34, "HSE06-D3": -0.41, "ωB97M-V": -0.36}], "agreement": {"margin": 0.05, "all methods": {"on_each_member's_sign": {"agree": 3, "disagree": 0}, "on_each_pair's_order": {"agree": 1, "disagree": 0, "too_close_to_tell": 2}}, "rev-vdW-DF2 against r²SCAN+rVV10": {"on_each_member's_sign": {"agree": 3, "disagree": 0}, "on_each_pair's_order": {"agree": 1, "disagree": 0, "too_close_to_tell": 2}, "mean_difference": 0.11, "mean_absolute_difference_as_percent_of_the_mean_size": 30.3, "mean_absolute_difference_in_changes_between_members_as_percent_of_their_mean_size": 22.2}, "RPBE-D3 against r²SCAN+rVV10": {"on_each_member's_sign": {"agree": 3, "disagree": 0}, "on_each_pair's_order": {"agree": 2, "disagree": 0, "too_close_to_tell": 1}, "mean_difference": 0.0633, "mean_absolute_difference_as_percent_of_the_mean_size": 17.4, "mean_absolute_difference_in_changes_between_members_as_percent_of_their_mean_size": 66.7}, "HSE06-D3 against r²SCAN+rVV10": {"on_each_member's_sign": {"agree": 3, "disagree": 0}, "on_each_pair's_order": {"agree": 2, "disagree": 0, "too_close_to_tell": 1}, "mean_difference": 0.0133, "mean_absolute_difference_as_percent_of_the_mean_size": 9.2, "mean_absolute_difference_in_changes_between_members_as_percent_of_their_mean_size": 88.9}, "ωB97M-V against r²SCAN+rVV10": {"on_each_member's_sign": {"agree": 2, "disagree": 0}, "on_each_pair's_order": {"agree": 1, "disagree": 0}, "mean_difference": 0.015, "mean_absolute_difference_as_percent_of_the_mean_size": 4.3, "mean_absolute_difference_in_changes_between_members_as_percent_of_their_mean_size": 14.3}}}]}